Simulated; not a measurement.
{"series": "Adsorption of the dimethylaminosilanes on chlorinated rutile TiO₂(110), with 2.6 terminal Cl and 2.6 bridging Cl per nm²", "what_changes": "the number of amino groups", "about": "These values are gathered from the members' own records, and the series may have further members that aren't given here. A pair of members is compared in the methods that have both. The methods disagree on it if two put it in opposite orders, each by more than any stated margin, and it's otherwise too close to tell if one is within that margin. Signs are counted likewise. A percentage is null where the mean size is within the margin. Agreement between methods doesn't show that they're right.", "quantities": [{"quantity": "adsorption energy, in eV", "methods_and_checks": ["Plane-wave PAW DFT, with one adsorbate in a periodic slab's cell. A learned potential proposed the poses, r²SCAN+rVV10 relaxed the best, and the other functionals took its lowest structure, which they relaxed again on metals and left as it was elsewhere, so another form may be lower in them. Each value is for the lowest structure found in which the adsorbate stays whole, counted from the clean slab and the free adsorbate, and is negative for binding. A member that reacted in every start, or in effect in its lowest structure, is missing. Reactions weren't searched for and no barrier was calculated, so a member with no remark on a lower product may be only metastable too. Members can also differ in their cell, as each one's coverage shows, and unlike surfaces in their slab's thickness and in how fully they're ended."], "members": [{"member": "SiH4", "note": "0.9 per nm²; H bonded to the surface's Ti at 2.19 Å; the search also met a lower product of a reaction, at -1.62 eV in r²SCAN+rVV10; its class is unchecked against measurements", "r²SCAN+rVV10": -0.56, "rev-vdW-DF2": -0.48, "RPBE-D3": -0.52, "HSE06-D3": -0.68, "ωB97M-V": -0.63}, {"member": "SiH3(NMe2)", "note": "0.9 per nm²; H bonded to the surface's Ti at 2.02 Å; the search also met a lower product of a reaction, at -1.57 eV in r²SCAN+rVV10; that product may have a partly filled band, so its energy may depend more than usual on the coverage; its class is unchecked against measurements; its own record has a doubt", "r²SCAN+rVV10": -0.95, "rev-vdW-DF2": -0.83, "RPBE-D3": -0.88, "HSE06-D3": -1.09, "ωB97M-V": -1.0}, {"member": "SiH(NMe2)3", "note": "0.9 per nm²; H partly bonded to the surface's Ti at 2.36 Å; the search also met a lower product of a reaction, at -1.35 eV in r²SCAN+rVV10; that product may have a partly filled band, so its energy may depend more than usual on the coverage; its class is unchecked against measurements; its own record has a doubt", "r²SCAN+rVV10": -1.05, "rev-vdW-DF2": -0.87, "RPBE-D3": -0.96, "HSE06-D3": -1.23}], "agreement": {"margin": 0.05, "all methods": {"on_each_member's_sign": {"agree": 3, "disagree": 0}, "on_each_pair's_order": {"agree": 2, "disagree": 0, "too_close_to_tell": 1}}, "rev-vdW-DF2 against r²SCAN+rVV10": {"on_each_member's_sign": {"agree": 3, "disagree": 0}, "on_each_pair's_order": {"agree": 2, "disagree": 0, "too_close_to_tell": 1}, "mean_difference": 0.127, "mean_absolute_difference_as_percent_of_the_mean_size": 14.8, "mean_absolute_difference_in_changes_between_members_as_percent_of_their_mean_size": 20.4}, "RPBE-D3 against r²SCAN+rVV10": {"on_each_member's_sign": {"agree": 3, "disagree": 0}, "on_each_pair's_order": {"agree": 3, "disagree": 0}, "mean_difference": 0.0667, "mean_absolute_difference_as_percent_of_the_mean_size": 7.8, "mean_absolute_difference_in_changes_between_members_as_percent_of_their_mean_size": 10.2}, "HSE06-D3 against r²SCAN+rVV10": {"on_each_member's_sign": {"agree": 3, "disagree": 0}, "on_each_pair's_order": {"agree": 3, "disagree": 0}, "mean_difference": -0.147, "mean_absolute_difference_as_percent_of_the_mean_size": 17.2, "mean_absolute_difference_in_changes_between_members_as_percent_of_their_mean_size": 12.2}, "ωB97M-V against r²SCAN+rVV10": {"on_each_member's_sign": {"agree": 2, "disagree": 0}, "on_each_pair's_order": {"agree": 1, "disagree": 0}, "mean_difference": -0.06, "mean_absolute_difference_as_percent_of_the_mean_size": 7.9, "mean_absolute_difference_in_changes_between_members_as_percent_of_their_mean_size": 5.1}}}]}